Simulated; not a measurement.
{"material": "Fm-3m Rh(111) on P-1 In₄Sn₃O₁₂(001)", "family": "metals on semiconductors and insulators", "design": {"substrate": "In4Sn3O12", "film": "Rh", "fit": 1}, "method": "One abrupt interface between two stoichiometric slabs in vacuum, at 0 K, with the film strained to the substrate. Indices are on the axes of each space group's standard setting. Each crystal was relaxed beforehand in r²SCAN+rVV10 in VASP. The learned potential PET-MAD ranked its faces and endings, and with D3 chose the arrangement, and but for magnetic metals and some other magnets set the film's thinning and inner displacements and each slab's far face, which DFT holds as they are. r²SCAN+rVV10 in our DFT code (PAW, 480 eV, dipole correction) relaxed up to 6 Å on each side of the interface, and the same atoms of each slab alone, for up to three pairs of endings. The values are those of the pair with the highest work of separation less the cost of its two cuts, which is the potential's less what the bare slabs gain in DFT. Band edges are those of the unstrained bulk crystals in HSE06, plus any spin–orbit shift from r²SCAN in VASP, lined up by the atoms' potentials in each slab's middle, and followed to the interface along any field there.", "check_against_measurements": {"summary": "The barriers were compared with published measurements on 249 pairs, whatever face was measured and with a pair's two barriers related by its measured gap, and were 0.45 eV off for electrons and 0.53 for holes (root mean square), with the largest misses on wide gaps. Their differences between two substrates under one metal beat predicting none, though for electrons only narrowly without the gaps of over 5 eV, but those between two metals on one substrate didn't: they were 0.44 eV off against 0.38, though 70% of those measured at 0.2 eV or more had the right sign. The works were compared with those of 62 pairs, mostly from liquid drops on ceramics or glass and then raised by 28% (the median by which the solid metals' calculated surface energies exceed their liquids' measured surface tensions), and were 0.76 J/m² too high on average, most of all on nitrides, SiC and diamond, and their differences were worse than predicting none (1.04 against 0.54 J/m²). The dipole is unchecked. Where two metals' barriers were calculated to differ by 0.65 eV or more, the measured difference was typically a third of that, so a ranking of metals is the calculation's, and may not hold in real contacts. The 25 electron barriers that were calculated at 0.6 eV or less, with 1.5 eV or more for holes, were 0.5 eV too low on average. About a fifth of the library was added after this comparison: most of its magnets, ordered alloys and semimetals, every crystal of over 24 atoms, and those with Pr, Nd or a noble gas. Eleven electron barriers with those metals, seven of them Cr's, were then 0.77 eV off, or 0.43 without Cr on BN, which was 2.2 eV too low. Three more were stopped unfinished.", "properties": {"electron barrier": {"bar": "missed, with an error in a change of substrate of 0.63 eV, against a bar of 0.40 and 1.31 for predicting no change", "least_change_taken_as_resolved": "0.65 eV"}, "hole barrier": {"bar": "missed, with an error in a change of substrate of 0.80 eV, against a bar of 0.40 and 1.71 for predicting no change", "least_change_taken_as_resolved": "0.8 eV"}}, "failed": {"a barrier's change between two metals on one substrate": "an error of 0.44 eV, against a bar of 0.40 and 0.38 for predicting no change", "work of separation": "an error in a change of 1.04 J/m², against a bar of 0.45 and 0.54 for predicting no change"}}, "known_limit": "Against measurements of liquid metals on crystals with a gap, this method's works of separation did worse than predicting no change. They are those of ideal, clean faces, and can be many times the measured ones, above all on diamond, SiC and nitrides.", "warnings": ["Only those faces of In₄Sn₃O₁₂ that have small cells were tried, so it may have one of lower energy.", "In₄Sn₃O₁₂ is an ordered cell, which stands for a crystal whose mixed atoms are usually disordered.", "Nothing tests how far the two crystals would react in time, or whether this interface could be grown. Other faces, endings or oxygen contents can give very different values."], "caution": "Some of these results are doubtful; see the notes after them.", "substrate": {"formula": "In4Sn3O12", "space_group": "P-1", "lattice_lengths_A": [6.178, 6.266, 12.492], "face": "(001)", "cells_in_the_ending": 1, "outer_planes_before_relaxing": "InO₂, SnO at 0.7 Å, O at 1.5 Å, InO at 1.9 Å", "on_the_relaxed_bare_face": "each element's outermost atom lies at a depth of 0.0 Å for O, 0.4 Å for In and 1.2 Å for Sn", "hse06_gap_eV": 2.78, "r2scan_rvv10_gap_without_spin_orbit_coupling_eV": 1.78, "spin_orbit_coupling_included": true, "bare_ionisation_energy_eV": 8.27, "bare_electron_affinity_eV": 5.49}, "film": {"formula": "Rh", "space_group": "Fm-3m", "lattice_lengths_A": [3.795, 3.795, 3.795], "face": "(111)", "cells_in_the_ending": 1, "outer_planes_before_relaxing": "Rh, Rh at 2.2 Å", "note": "The lattice lengths are the unstrained crystal's, and the bare levels the strained film's.", "bare_work_function_eV": 5.19}, "fit": "12 cells of Rh(111) on 2 of In₄Sn₃O₁₂(001), with [01-1] along [110], in 76.4 Å² and 224 atoms; the film is strained by +2.3% and −0.1% in the plane and −0.4% along its normal", "values": {"electron_barrier_eV": -0.1, "hole_barrier_eV": 2.88, "work_of_separation_J_per_m2": 2.04, "shortest_distance_across_A": 2.02, "interface_dipole_eV": -0.19}, "standard_errors": {"work_of_separation_J_per_m2": 0.09, "electron_barrier_eV": 0.2, "hole_barrier_eV": 0.2, "interface_dipole_eV": 0.2, "shortest_distance_across_A": 0.02}, "definitions": {"electron_barrier_eV": "The substrate's conduction edge less the Fermi level.", "hole_barrier_eV": "The Fermi level less the substrate's valence edge.", "work_of_separation_J_per_m2": "The energy to part the interface into two relaxed slabs, with the film still strained.", "shortest_distance_across_A": "The shortest distance between an atom of the substrate and one of the film.", "interface_dipole_eV": "How far joining raises the film's levels against the substrate's, from where a common vacuum level puts them.", "standard_errors": "Rough allowances for tied endings, a field in a slab, charge in r²SCAN's bands or a semimetal's gap on the k-mesh. They aren't statistical, and leave out the method's own error."}, "search": ["the learned potential PET-MAD, with D3's dispersion, relaxed 48 placings of 3 pairs of endings, and has a work of separation of 2.04 J/m² for this one", "In₄Sn₃O₁₂ ends, before relaxing and in one cell of its face, in InO₂, SnO at 0.7 Å, O at 1.5 Å, InO at 1.9 Å"], "other_endings": ["in the same DFT with In₄Sn₃O₁₂ ending in SnO₂, InO at 0.6 Å, O at 1.4 Å, InO at 1.9 Å, which ranks 0.05 J/m² behind: electron barrier −0.01 eV, hole barrier 2.79 eV, dipole −0.18 eV and work of separation 1.86 J/m², with a bare ionisation energy of 8.17 eV for In₄Sn₃O₁₂ and Rh–O nearest across (its joined cell's furthest atom, of O, moved 0.86 Å; less sure, for charge in r²SCAN's own bands and a negative barrier)", "in the same DFT with In₄Sn₃O₁₂ ending in InO, O at 0.5 Å, SnO at 1.3 Å, InO₂ at 1.9 Å (the cut goes through a plane of InO₂, and leaves it partly filled, with InO), which ranks 0.27 J/m² behind: electron barrier −0.26 eV, hole barrier 3.04 eV, dipole −0.27 eV and work of separation 1.76 J/m², with a bare ionisation energy of 8.51 eV for In₄Sn₃O₁₂ and Rh–O nearest across (its joined cell's furthest atom, of O, moved 1.17 Å; less sure, for charge in r²SCAN's own bands, a negative barrier and the start of a reaction or of mixing)", "another pair of endings ties with the first, in this ranking or in the potential's alone, so its values could have come first"], "bonding": "shortest distance across 2.02 Å (Rh–O, the film's atom first); contacts within 1.17 times their covalent radii and 0.7 Å of both atoms' shortest: Rh–O 10.5 per nm² at 2.02–2.41 Å, Rh–In 6.5 per nm² at 2.53–3.01 Å, Rh–Sn 5.2 per nm² at 2.58–3.22 Å", "structure": {"cell_A": [[5.167, 6.184, 0.0], [-7.189, 6.184, 0.0], [0.0, 0.0, 50.4]], "symbols": "O O In Sn O O In O O Sn O O In O In O Sn O O O O Sn O In O In O O Sn O O In O O Sn In O O O O In Sn O O In O O Sn O O In O In O Sn O O O O Sn O In O In O O Sn O O In O O Sn In O O O O In Sn O O In O O Sn O O In O In O Sn O O O O Sn O In O In O O Sn O O In O O Sn In O O O O In Sn O O In O O Sn O O In O In O Sn O O O O Sn O In O In O O Sn O O In O O Sn In O O Rh Rh Rh Rh Rh Rh Rh Rh Rh Rh Rh Rh Rh Rh Rh Rh Rh Rh Rh Rh Rh Rh Rh Rh Rh Rh Rh Rh Rh Rh Rh Rh Rh Rh Rh Rh Rh Rh Rh Rh Rh Rh Rh Rh Rh Rh Rh Rh Rh Rh Rh Rh Rh Rh Rh Rh Rh Rh Rh Rh Rh Rh Rh Rh Rh Rh Rh Rh Rh Rh Rh Rh", "substrate_atoms": 152, "positions_from_the_learned_potential_A": [[-2.74, 11.33, 7.28], [-5.38, 6.7, 7.54], [2.72, 6.0, 7.67], [1.92, 2.3, 8.46], [-3.28, 8.29, 8.08], [1.47, 4.24, 8.61], [-0.52, 5.46, 8.9], [0.37, 1.51, 9.48], [3.3, 6.16, 9.75], [-2.54, 8.14, 10.0], [-2.2, 10.11, 10.35], [-4.52, 8.65, 10.46], [2.34, 4.61, 10.75], [0.51, 5.73, 10.97], [-5.87, 7.65, 11.82], [-1.85, 7.93, 11.93], [-0.62, 4.43, 12.29], [3.56, 5.1, 12.41], [1.22, 3.58, 12.46], [-4.33, 7.72, 13.41], [-6.66, 6.21, 13.46], [-2.49, 6.87, 13.56], [-2.26, 9.63, 14.0], [2.75, 3.62, 14.07], [2.53, 5.56, 14.84], [-5.51, 6.76, 15.15], [1.41, 2.71, 15.41], [-1.88, 7.4, 15.48], [-0.5, 3.19, 15.92], [-0.28, 5.2, 16.3], [-3.45, 9.75, 16.55], [3.54, 5.77, 16.74], [-4.48, 7.01, 17.06], [0.32, 2.93, 17.81], [-4.79, 8.86, 17.86], [0.42, 5.59, 18.35], [2.31, 4.69, 18.52], [-1.66, 6.21, 18.53], [-5.54, 7.51, 19.42], [-3.33, 9.03, 19.42], [-1.44, 8.13, 19.6], [3.76, 4.86, 20.08], [-0.33, 4.61, 20.14], [-2.72, 6.71, 20.89], [-4.57, 7.95, 21.21], [2.43, 3.97, 21.4], [0.27, 2.34, 21.64], [0.49, 4.35, 22.02], [-5.32, 6.32, 22.46], [-2.43, 11.01, 22.53], [-1.69, 6.97, 22.8], [-3.55, 8.16, 23.11], [-3.77, 10.1, 23.88], [1.24, 4.09, 23.94], [-4.7, 6.85, 24.39], [0.48, 1.33, 24.49], [3.3, 6.0, 24.54], [-2.26, 10.18, 25.54], [-4.58, 8.65, 25.51], [0.61, 3.11, 25.63], [0.87, 5.85, 26.09], [4.83, 6.08, 26.1], [-1.55, 8.0, 26.91], [-3.43, 9.19, 27.15], [3.55, 5.22, 27.67], [1.25, 3.61, 27.59], [1.56, 5.58, 28.04], [-4.47, 7.66, 28.29], [-0.36, 6.0, 28.51], [0.5, 1.97, 28.89], [-2.46, 9.42, 29.05], [2.26, 4.99, 29.99], [-2.83, 11.3, 29.74], [-3.48, 7.88, 30.12], [-1.4, 7.36, 30.41], [1.46, 1.92, 30.9], [-1.73, 5.15, 7.28], [0.8, 6.7, 7.54], [-3.46, 6.0, 7.67], [0.91, 8.49, 8.46], [-2.27, 2.1, 8.08], [-4.71, 4.24, 8.61], [-1.53, 11.65, 8.9], [-0.64, 7.69, 9.48], [-2.88, 6.16, 9.75], [-1.52, 1.96, 10.0], [-1.19, 3.92, 10.35], [1.66, 8.65, 10.46], [-3.84, 4.61, 10.75], [-5.67, 5.73, 10.97], [0.3, 7.65, 11.82], [-0.84, 1.75, 11.93], [-1.63, 10.61, 12.29], [-2.62, 5.1, 12.41], [0.21, 9.77, 12.46], [1.85, 7.72, 13.41], [-0.49, 6.21, 13.46], [3.68, 6.87, 13.56], [-1.25, 3.45, 14.0], [-3.43, 3.62, 14.07], [-3.65, 5.56, 14.84], [0.67, 6.76, 15.15], [0.4, 8.9, 15.41], [-0.87, 1.21, 15.48], [-1.51, 9.38, 15.92], [-1.29, 11.39, 16.3], [-2.44, 3.56, 16.55], [-2.63, 5.77, 16.74], [1.7, 7.01, 17.06], [-0.7, 9.11, 17.81], [1.39, 8.86, 17.86], [-5.76, 5.59, 18.35], [-3.87, 4.69, 18.52], [4.52, 6.21, 18.53], [0.64, 7.51, 19.42], [-2.32, 2.85, 19.42], [-0.43, 1.95, 19.6], [-2.41, 4.86, 20.08], [-1.34, 10.79, 20.14], [3.46, 6.71, 20.89], [1.61, 7.95, 21.21], [-3.75, 3.97, 21.4], [-0.74, 8.52, 21.64], [-0.52, 10.53, 22.02], [0.86, 6.32, 22.46], [-1.42, 4.83, 22.53], [-0.68, 0.78, 22.8], [2.63, 8.16, 23.11], [-2.76, 3.92, 23.88], [0.23, 10.27, 23.94], [1.47, 6.85, 24.39], [-0.53, 7.51, 24.49], [-2.87, 6.0, 24.54], [-1.22, 3.96, 25.51], [1.6, 8.62, 25.53], [-0.42, 9.29, 25.6], [-5.37, 5.92, 26.11], [-1.32, 6.06, 26.13], [-0.54, 1.79, 26.98], [-2.39, 3.02, 27.18], [-2.7, 5.14, 27.45], [0.23, 9.84, 27.49], [-4.56, 5.6, 28.0], [1.75, 7.63, 28.34], [-6.39, 5.94, 28.77], [-0.45, 8.31, 28.78], [-1.39, 3.33, 29.15], [-3.48, 5.71, 29.95], [-1.48, 5.21, 29.98], [2.39, 8.26, 30.23], [-1.01, 0.91, 30.22], [0.58, 9.42, 30.31], [-2.96, 7.47, 43.12], [-1.77, 6.44, 41.0], [-3.24, 5.92, 38.84], [-3.0, 7.47, 36.64], [-1.82, 6.41, 34.49], [-3.35, 5.86, 32.33], [0.64, 4.38, 43.12], [1.83, 3.35, 41.0], [0.35, 2.83, 38.84], [0.59, 4.4, 36.67], [1.79, 3.4, 34.54], [0.32, 2.9, 32.35], [-3.89, 10.05, 43.12], [-2.7, 9.02, 41.0], [-4.18, 8.5, 38.84], [-3.93, 10.05, 36.66], [-2.75, 9.0, 34.46], [-4.24, 8.58, 32.44], [-1.23, 9.53, 43.12], [-0.05, 8.5, 41.0], [-1.52, 7.98, 38.84], [-1.27, 9.53, 36.67], [-0.12, 8.52, 34.5], [-1.55, 7.93, 32.37], [-0.3, 6.95, 43.12], [0.89, 5.93, 41.0], [-0.58, 5.41, 38.84], [-0.34, 6.97, 36.64], [0.89, 5.9, 34.51], [-0.57, 5.36, 32.39], [2.36, 6.44, 43.12], [3.55, 5.41, 41.0], [2.07, 4.89, 38.84], [2.34, 6.44, 36.66], [3.52, 5.41, 34.43], [2.05, 4.98, 32.1], [-2.17, 12.11, 43.12], [-0.98, 11.08, 41.0], [-2.46, 10.56, 38.84], [-2.21, 12.1, 36.64], [-1.0, 11.08, 34.38], [-2.49, 10.56, 32.26], [-4.68, 5.41, 43.12], [-3.49, 4.38, 41.0], [0.2, 10.04, 38.84], [-4.74, 5.4, 36.64], [-3.56, 4.36, 34.51], [0.18, 9.95, 32.21], [1.42, 9.02, 43.12], [2.61, 7.99, 41.0], [1.14, 7.47, 38.84], [1.38, 9.02, 36.66], [2.58, 7.96, 34.49], [1.07, 7.43, 32.44], [-1.08, 2.32, 43.12], [0.1, 1.29, 41.0], [3.8, 6.95, 38.84], [-1.12, 2.31, 36.64], [0.09, 1.28, 34.5], [3.83, 6.98, 32.33], [-5.61, 7.99, 43.12], [-4.43, 6.96, 41.0], [-5.9, 6.44, 38.84], [-5.65, 7.98, 36.66], [-4.47, 6.94, 34.5], [-5.93, 6.44, 32.31], [-2.02, 4.89, 43.12], [-0.83, 3.86, 41.0], [-2.31, 3.35, 38.84], [-2.08, 4.91, 36.67], [-0.82, 3.84, 34.53], [-2.3, 3.4, 32.46]], "relaxed_positions_A": [[-2.74, 11.33, 7.28], [-5.38, 6.7, 7.54], [2.72, 6.0, 7.67], [1.92, 2.3, 8.46], [-3.28, 8.29, 8.08], [1.47, 4.24, 8.61], [-0.52, 5.46, 8.9], [0.37, 1.51, 9.48], [3.3, 6.16, 9.75], [-2.54, 8.14, 10.0], [-2.2, 10.11, 10.35], [-4.52, 8.65, 10.46], [2.34, 4.61, 10.75], [0.51, 5.73, 10.97], [-5.87, 7.65, 11.82], [-1.85, 7.93, 11.93], [-0.62, 4.43, 12.29], [3.56, 5.1, 12.41], [1.22, 3.58, 12.46], [-4.33, 7.72, 13.41], [-6.66, 6.21, 13.46], [-2.49, 6.87, 13.56], [-2.26, 9.63, 14.0], [2.75, 3.62, 14.07], [2.53, 5.56, 14.84], [-5.51, 6.76, 15.15], [1.41, 2.71, 15.41], [-1.88, 7.4, 15.48], [-0.5, 3.19, 15.92], [-0.28, 5.2, 16.3], [-3.45, 9.75, 16.55], [3.54, 5.77, 16.74], [-4.48, 7.01, 17.06], [0.32, 2.93, 17.81], [-4.79, 8.86, 17.86], [0.42, 5.59, 18.35], [2.31, 4.69, 18.52], [-1.66, 6.21, 18.53], [-5.54, 7.51, 19.42], [-3.33, 9.03, 19.42], [-1.44, 8.13, 19.6], [3.76, 4.86, 20.08], [-0.33, 4.61, 20.14], [-2.72, 6.71, 20.89], [-4.57, 7.95, 21.21], [2.43, 3.97, 21.4], [0.27, 2.34, 21.64], [0.49, 4.35, 22.02], [-5.32, 6.32, 22.46], [-2.43, 11.01, 22.53], [-1.69, 6.97, 22.8], [-3.55, 8.16, 23.11], [-3.77, 10.1, 23.88], [1.24, 4.09, 23.94], [-4.7, 6.85, 24.39], [0.48, 1.33, 24.49], [3.3, 6.0, 24.54], [-2.26, 10.17, 25.5], [-4.58, 8.65, 25.5], [0.6, 3.11, 25.64], [0.87, 5.84, 26.08], [4.84, 6.07, 26.14], [-1.57, 8.0, 26.89], [-3.44, 9.2, 27.16], [3.52, 5.21, 27.62], [1.22, 3.61, 27.58], [1.56, 5.58, 28.05], [-4.49, 7.66, 28.28], [-0.38, 5.98, 28.47], [0.48, 1.96, 28.89], [-2.47, 9.42, 29.03], [2.25, 5.0, 29.97], [-2.82, 11.28, 29.8], [-3.47, 7.87, 30.1], [-1.41, 7.36, 30.39], [1.45, 1.91, 30.92], [-1.73, 5.15, 7.28], [0.8, 6.7, 7.54], [-3.46, 6.0, 7.67], [0.91, 8.49, 8.46], [-2.27, 2.1, 8.08], [-4.71, 4.24, 8.61], [-1.53, 11.65, 8.9], [-0.64, 7.69, 9.48], [-2.88, 6.16, 9.75], [-1.52, 1.96, 10.0], [-1.19, 3.92, 10.35], [1.66, 8.65, 10.46], [-3.84, 4.61, 10.75], [-5.67, 5.73, 10.97], [0.3, 7.65, 11.82], [-0.84, 1.75, 11.93], [-1.63, 10.61, 12.29], [-2.62, 5.1, 12.41], [0.21, 9.77, 12.46], [1.85, 7.72, 13.41], [-0.49, 6.21, 13.46], [3.68, 6.87, 13.56], [-1.25, 3.45, 14.0], [-3.43, 3.62, 14.07], [-3.65, 5.56, 14.84], [0.67, 6.76, 15.15], [0.4, 8.9, 15.41], [-0.87, 1.21, 15.48], [-1.51, 9.38, 15.92], [-1.29, 11.39, 16.3], [-2.44, 3.56, 16.55], [-2.63, 5.77, 16.74], [1.7, 7.01, 17.06], [-0.7, 9.11, 17.81], [1.39, 8.86, 17.86], [-5.76, 5.59, 18.35], [-3.87, 4.69, 18.52], [4.52, 6.21, 18.53], [0.64, 7.51, 19.42], [-2.32, 2.85, 19.42], [-0.43, 1.95, 19.6], [-2.41, 4.86, 20.08], [-1.34, 10.79, 20.14], [3.46, 6.71, 20.89], [1.61, 7.95, 21.21], [-3.75, 3.97, 21.4], [-0.74, 8.52, 21.64], [-0.52, 10.53, 22.02], [0.86, 6.32, 22.46], [-1.42, 4.83, 22.53], [-0.68, 0.78, 22.8], [2.63, 8.16, 23.11], [-2.76, 3.92, 23.88], [0.23, 10.27, 23.94], [1.47, 6.85, 24.39], [-0.53, 7.51, 24.49], [-2.87, 6.0, 24.54], [-1.21, 3.96, 25.48], [1.6, 8.62, 25.52], [-0.42, 9.29, 25.61], [-5.36, 5.91, 26.09], [-1.31, 6.05, 26.16], [-0.54, 1.8, 26.96], [-2.39, 3.01, 27.18], [-2.75, 5.12, 27.37], [0.2, 9.85, 27.48], [-4.57, 5.6, 28.01], [1.73, 7.63, 28.35], [-6.43, 5.93, 28.71], [-0.47, 8.32, 28.78], [-1.4, 3.35, 29.12], [-3.46, 5.7, 29.91], [-1.44, 5.21, 30.01], [2.38, 8.3, 30.24], [-1.02, 0.92, 30.18], [0.53, 9.44, 30.3], [-2.95, 7.44, 43.15], [-1.76, 6.41, 41.03], [-3.24, 5.9, 38.87], [-2.99, 7.44, 36.68], [-1.82, 6.39, 34.51], [-3.34, 5.83, 32.31], [0.64, 4.35, 43.15], [1.83, 3.32, 41.03], [0.36, 2.8, 38.87], [0.61, 4.36, 36.71], [1.79, 3.37, 34.56], [0.31, 2.86, 32.39], [-3.89, 10.02, 43.15], [-2.7, 8.99, 41.03], [-4.17, 8.47, 38.87], [-3.91, 10.02, 36.68], [-2.75, 8.99, 34.47], [-4.25, 8.54, 32.42], [-1.23, 9.5, 43.15], [-0.04, 8.48, 41.03], [-1.51, 7.96, 38.87], [-1.26, 9.5, 36.69], [-0.11, 8.5, 34.52], [-1.54, 7.91, 32.37], [-0.29, 6.93, 43.15], [0.9, 5.9, 41.03], [-0.58, 5.38, 38.87], [-0.34, 6.93, 36.68], [0.88, 5.87, 34.53], [-0.57, 5.32, 32.43], [2.37, 6.41, 43.15], [3.55, 5.38, 41.03], [2.08, 4.87, 38.87], [2.34, 6.41, 36.69], [3.51, 5.39, 34.46], [2.05, 4.95, 32.16], [-2.16, 12.08, 43.15], [-0.98, 11.05, 41.03], [-2.45, 10.53, 38.87], [-2.2, 12.07, 36.68], [-1.0, 11.06, 34.43], [-2.49, 10.56, 32.34], [-4.67, 5.38, 43.15], [-3.48, 4.35, 41.03], [0.21, 10.02, 38.87], [-4.72, 5.38, 36.68], [-3.56, 4.36, 34.53], [0.17, 9.94, 32.22], [1.43, 8.99, 43.15], [2.62, 7.96, 41.03], [1.14, 7.44, 38.87], [1.39, 8.99, 36.69], [2.59, 7.93, 34.52], [1.07, 7.41, 32.45], [-1.08, 2.29, 43.15], [0.11, 1.26, 41.03], [3.8, 6.93, 38.87], [-1.11, 2.28, 36.7], [0.08, 1.26, 34.54], [3.8, 6.95, 32.32], [-5.61, 7.96, 43.15], [-4.42, 6.93, 41.03], [-5.89, 6.41, 38.87], [-5.64, 7.95, 36.69], [-4.45, 6.92, 34.52], [-5.93, 6.43, 32.34], [-2.01, 4.87, 43.15], [-0.83, 3.84, 41.03], [-2.3, 3.32, 38.87], [-2.06, 4.87, 36.7], [-0.82, 3.81, 34.57], [-2.31, 3.36, 32.5]], "largest_force_eV_per_A": 0.075}, "notes_on_the_results": {"warnings": ["The Fermi level has reached r²SCAN's own conduction band, whose carriers hold it back, so the barriers are less sure. The edges are read just behind the relaxed atoms.", "A negative barrier's size isn't reliable, since the edges were corrected after the charge had settled, and the k-mesh misses the band's extremum. It means that there is little or no barrier, and that the other is about the gap."]}, "run_times": ["structure search with the learned potential PET-MAD and D3 (224 atoms): 924 s on 16 vCPUs (AMD EPYC).", "r²SCAN+rVV10 potentials and edges of a bulk crystal in our DFT code (38 atoms): 14 s on 16 vCPUs (AMD EPYC).", "HSE06 band edges of a bulk crystal in our DFT code (38 atoms): 17 s on 60 vCPUs (AMD EPYC).", "r²SCAN+rVV10 relaxation of a slab in our DFT code, 7 runs (72 to 224 atoms): 67 to 1,142 s each on 16 vCPUs (AMD EPYC).", "r²SCAN+rVV10 single point of a slab in our DFT code, 3 runs (224 atoms): 371 to 481 s each on 60 vCPUs (AMD EPYC).", "r²SCAN+rVV10 single point of a slab in our DFT code, 4 runs (72 to 152 atoms): 72 to 272 s each on 16 vCPUs (AMD EPYC, Intel Xeon)."]}